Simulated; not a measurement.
{"material": "Cmcm Ta₃N₅(110) on P4/nmm WO₃(001)", "family": "junctions of semiconductors and insulators", "design": {"substrate": "WO3", "film": "Ta3N5", "fit": 1}, "method": "One abrupt interface between two stoichiometric slabs in vacuum, at 0 K, with the film strained to the substrate. Each crystal was relaxed beforehand in r²SCAN+rVV10 in VASP. The learned potential PET-MAD ranked its faces and endings, and with D3 chose the arrangement, and but for a ferromagnet set the film's thinning and inner displacements and each slab's far face, which DFT holds as they are. r²SCAN+rVV10 in our DFT code (PAW, 480 eV, dipole correction) relaxed up to 6 Å on each side of the interface, and the same atoms of each slab alone, for up to three pairs of endings. The values are those of the pair with the highest work of separation less what its two cuts cost in the potential. Band edges are those of the unstrained bulk crystals in HSE06, plus any spin–orbit shift from r²SCAN in VASP, lined up by the atoms' potentials in each slab's middle, and followed to the interface along any field there.", "check_against_measurements": {"summary": "The valence offsets were compared with published measurements on 103 pairs, whatever face was measured, and the conduction offsets on 40, many of them derived from measured gaps. They were 0.91 and 0.93 eV off (root mean square). Half of the valence offsets were within 0.38 eV, but 19 missed by over 1 eV, and the worst by 3.9 eV. Sorted afterwards, those with a face that is said to be made neutral by a partly filled plane, or with a warning of a field, did no better than predicting no change, and those with a gap of over 6 eV were about 1.2 eV off. The work and the dipole are unchecked. About a fifth of the library was added after this comparison: most of its magnets, ordered alloys and semimetals, every crystal of over 24 atoms, and those with Pr, Nd or a noble gas.", "properties": {"valence offset": {"bar": "missed, with a mean error in a change of 0.92 eV, against a bar of 0.35 and 1.76 for predicting no change", "least_change_taken_as_resolved": "0.95 eV"}, "conduction offset": {"bar": "missed, with a mean error in a change of 0.70 eV, against a bar of 0.35 and 1.42 for predicting no change", "least_change_taken_as_resolved": "0.95 eV"}}}, "known_limit": "An outer plane is only partly filled on WO₃(001) (which keeps O of a plane of O₂). Such a face's bare levels may be far from a real surface's, and so may the line-up where the crystals hardly bond. The comparison with measurements didn't count these among its partly filled polar planes. Our DFT code often warns that a k-mesh, which is shifted off Γ, lacks the crystal's symmetry. For 107 bulk crystals with that warning, the HSE06 gaps were within 0.1 eV of VASP's. Its effect on the slabs is untested.", "warnings": ["Nothing tests whether the two crystals would react, or whether this interface could be grown. Other faces, endings or oxygen contents can give very different values."], "caution": "Some of these results are doubtful; see the notes after them.", "substrate": {"formula": "WO3", "space_group": "P4/nmm", "lattice_lengths_A": [5.302, 5.302, 3.92], "face": "(001)", "cells_in_the_ending": 1, "outer_planes_before_relaxing": "O, WO₄ at 2.0 Å, W at 2.3 Å", "hse06_gap_eV": 1.66, "spin_orbit_coupling_included": true, "bare_ionisation_energy_eV": 8.54, "bare_electron_affinity_eV": 6.88}, "film": {"formula": "Ta3N5", "space_group": "Cmcm", "lattice_lengths_A": [3.874, 10.24, 10.272], "face": "(110)", "cells_in_the_ending": 1, "outer_planes_before_relaxing": "N₃, Ta₃ at 0.6 Å, N₂ at 0.9 Å, N₂ at 1.3 Å", "hse06_gap_eV": 2.24, "spin_orbit_coupling_included": true, "bare_ionisation_energy_eV": 6.11, "bare_electron_affinity_eV": 3.88}, "fit": "1 cell of Ta₃N₅(110) on 2 of WO₃(001), with [1-10] along [100], in 56.2 Å² and 208 atoms; the film is strained by +3.2% and −3.1% in the plane and +0.5% along its normal", "values": {"valence_offset_eV": 1.84, "conduction_offset_eV": 2.41, "work_of_separation_J_per_m2": 0.69, "shortest_distance_across_A": 2.12, "interface_dipole_eV": -0.59, "alignment": "a broken gap (type III), with the lower conduction edge in WO₃ and the higher valence edge in Ta₃N₅"}, "standard_errors": {"valence_offset_eV": 0.2, "conduction_offset_eV": 0.2}, "definitions": {"valence_offset_eV": "The film's valence edge less the substrate's.", "conduction_offset_eV": "The film's conduction edge less the substrate's.", "work_of_separation_J_per_m2": "The energy to part the interface into two relaxed slabs, with the film still strained.", "shortest_distance_across_A": "The shortest distance between an atom of the substrate and one of the film.", "interface_dipole_eV": "How far joining raises the film's levels against the substrate's, from where a common vacuum level puts them.", "standard_errors": "Rough allowances for tied endings, a field in a slab or charge in r²SCAN's bands. They aren't statistical, and leave out the method's own error."}, "search": ["the learned potential PET-MAD, with D3's dispersion, relaxed 32 placings, and has a work of separation of 0.89 J/m² for this one", "WO₃ ends, before relaxing and in one cell of its face, in O, WO₄ at 2.0 Å, W at 2.3 Å", "Ta₃N₅ ends, before relaxing and in one cell of its face, in N₃, Ta₃ at 0.6 Å, N₂ at 0.9 Å, N₂ at 1.3 Å"], "other_endings": [], "bonding": "shortest distance across 2.12 Å (Ta–O, the film's atom first); contacts within 1.17 times their covalent radii and 0.7 Å of both atoms' shortest: Ta–O 3.6 per nm² at 2.12–2.15 Å", "structure": {"cell_A": [[5.302, 0.0, 0.0], [0.0, 10.605, 0.0], [0.0, 0.0, 64.0]], "symbols": "O W O O O O W O O W O O O O W O O W O O O O W O O W O O O O W O O W O O O O W O O W O O O O W O O W O O O O W O O W O O O O W O O W O O O O W O O W O O O O W O O W O O O O W O O W O O O O W O N N N Ta Ta Ta N N N N Ta Ta Ta N N N N N N Ta Ta Ta N N N N Ta Ta Ta N N N N N N Ta Ta Ta N N N N Ta Ta Ta N N N N N N Ta Ta Ta N N N N Ta Ta Ta N N N N N N Ta Ta Ta N N N N Ta Ta Ta N N N N N N Ta Ta Ta N N N N Ta Ta Ta N N N N N N Ta Ta Ta N N N N Ta Ta Ta N N N", "substrate_atoms": 96, "positions_from_the_learned_potential_A": [[5.3, 2.65, 7.43], [0.01, 2.65, 9.11], [3.95, 1.3, 9.39], [1.35, 1.3, 9.39], [1.35, 4.01, 9.38], [3.94, 4.0, 9.38], [2.66, 0.0, 9.8], [5.3, 2.66, 11.43], [2.65, 10.6, 11.52], [0.0, 2.65, 13.19], [3.98, 1.33, 13.44], [1.33, 1.33, 13.44], [1.33, 3.98, 13.44], [3.98, 3.98, 13.44], [2.65, 0.0, 13.7], [0.0, 2.65, 15.36], [2.65, 0.0, 15.45], [0.0, 2.65, 17.11], [3.98, 1.33, 17.37], [1.33, 1.33, 17.37], [1.33, 3.98, 17.37], [3.98, 3.98, 17.37], [2.65, 0.0, 17.62], [0.0, 2.65, 19.28], [2.65, 0.0, 19.37], [0.0, 2.65, 21.03], [3.98, 1.33, 21.29], [1.33, 1.33, 21.29], [1.33, 3.98, 21.29], [3.98, 3.98, 21.29], [2.65, 0.0, 21.54], [0.0, 2.65, 23.2], [2.65, 0.0, 23.3], [0.0, 2.65, 24.95], [3.98, 1.33, 25.21], [1.33, 1.33, 25.21], [1.33, 3.98, 25.21], [3.98, 3.98, 25.21], [2.65, 10.6, 25.46], [0.01, 2.62, 27.23], [2.65, 0.05, 27.24], [5.3, 2.65, 28.94], [3.96, 1.37, 29.37], [1.29, 1.32, 29.36], [1.33, 3.94, 29.33], [4.01, 3.98, 29.28], [2.64, 10.58, 29.4], [2.7, 10.26, 31.12], [5.3, 7.95, 7.43], [0.01, 7.96, 9.11], [3.95, 6.6, 9.39], [1.35, 6.6, 9.39], [1.35, 9.31, 9.38], [3.94, 9.3, 9.38], [2.66, 5.3, 9.8], [5.3, 7.96, 11.43], [2.65, 5.3, 11.52], [0.0, 7.95, 13.19], [3.98, 6.63, 13.44], [1.33, 6.63, 13.44], [1.33, 9.28, 13.44], [3.98, 9.28, 13.44], [2.65, 5.3, 13.7], [0.0, 7.95, 15.36], [2.65, 5.3, 15.45], [0.0, 7.95, 17.11], [3.98, 6.63, 17.37], [1.33, 6.63, 17.37], [1.33, 9.28, 17.37], [3.98, 9.28, 17.37], [2.65, 5.3, 17.62], [0.0, 7.95, 19.28], [2.65, 5.3, 19.37], [0.0, 7.95, 21.03], [3.98, 6.63, 21.29], [1.33, 6.63, 21.29], [1.33, 9.28, 21.29], [3.98, 9.28, 21.29], [2.65, 5.3, 21.54], [0.0, 7.95, 23.2], [2.65, 5.3, 23.3], [0.0, 7.95, 24.95], [3.98, 6.63, 25.21], [1.33, 6.63, 25.21], [1.33, 9.28, 25.21], [3.98, 9.28, 25.21], [2.65, 5.31, 25.45], [0.03, 7.95, 27.05], [2.63, 5.27, 27.24], [5.29, 7.96, 28.76], [3.96, 6.68, 29.09], [1.25, 6.62, 29.18], [1.32, 9.23, 29.14], [4.03, 9.29, 29.09], [2.64, 5.33, 29.37], [2.73, 5.58, 31.11], [1.9, 6.0, 56.57], [1.9, 9.71, 56.57], [2.59, 2.55, 56.27], [2.71, 7.85, 56.05], [3.2, 0.58, 55.89], [3.19, 4.53, 55.89], [4.23, 6.51, 55.72], [4.23, 9.19, 55.72], [5.1, 3.97, 55.39], [5.1, 1.14, 55.38], [0.53, 9.87, 55.07], [0.53, 5.83, 55.07], [1.08, 2.55, 54.81], [1.57, 7.85, 54.55], [2.27, 4.41, 54.3], [2.27, 0.69, 54.3], [0.41, 6.0, 52.96], [0.41, 9.71, 52.96], [1.07, 2.55, 52.71], [1.43, 7.85, 52.52], [2.01, 0.52, 52.31], [2.0, 4.57, 52.31], [2.81, 6.46, 51.94], [2.81, 9.25, 51.94], [3.72, 3.96, 51.66], [3.72, 1.15, 51.66], [4.53, 9.86, 51.32], [4.52, 5.84, 51.32], [5.09, 2.55, 51.11], [0.14, 7.85, 50.98], [0.83, 4.4, 50.71], [0.83, 0.7, 50.71], [4.38, 6.0, 49.31], [4.38, 9.7, 49.31], [5.07, 2.55, 49.05], [0.12, 7.85, 48.91], [0.69, 0.54, 48.7], [0.69, 4.56, 48.7], [1.49, 6.45, 48.36], [1.5, 9.26, 48.36], [2.39, 3.96, 48.02], [2.39, 1.15, 48.01], [3.2, 9.86, 47.68], [3.19, 5.84, 47.68], [3.76, 2.55, 47.47], [4.12, 7.85, 47.33], [4.81, 4.4, 47.07], [4.8, 0.7, 47.07], [3.06, 6.0, 45.67], [3.05, 9.7, 45.67], [3.74, 2.55, 45.4], [4.1, 7.85, 45.27], [4.66, 0.54, 45.06], [4.66, 4.56, 45.06], [0.17, 6.45, 44.72], [0.17, 9.26, 44.72], [1.06, 3.96, 44.38], [1.06, 1.15, 44.37], [1.87, 9.86, 44.04], [1.87, 5.84, 44.04], [2.43, 2.55, 43.83], [2.79, 7.85, 43.69], [3.48, 4.4, 43.43], [3.47, 0.7, 43.43], [1.73, 6.0, 42.02], [1.73, 9.7, 42.02], [2.41, 2.55, 41.76], [2.77, 7.85, 41.63], [3.34, 0.54, 41.42], [3.33, 4.56, 41.42], [4.14, 6.45, 41.08], [4.14, 9.26, 41.08], [5.04, 3.96, 40.73], [5.04, 1.15, 40.73], [0.54, 9.86, 40.39], [0.54, 5.84, 40.4], [1.11, 2.55, 40.18], [1.46, 7.85, 40.05], [2.15, 4.4, 39.79], [2.15, 0.7, 39.79], [0.4, 6.0, 38.38], [0.4, 9.7, 38.38], [1.09, 2.55, 38.12], [1.44, 7.85, 37.99], [2.01, 0.54, 37.77], [2.0, 4.56, 37.77], [2.82, 6.45, 37.47], [2.82, 9.26, 37.47], [3.7, 3.95, 37.14], [3.7, 1.16, 37.15], [4.53, 9.85, 36.73], [4.53, 5.86, 36.73], [5.07, 2.55, 36.61], [0.12, 7.85, 36.41], [0.8, 4.43, 36.17], [0.81, 0.67, 36.18], [4.34, 5.99, 34.75], [4.35, 9.71, 34.76], [5.03, 2.55, 34.61], [0.08, 7.85, 34.23], [0.71, 0.5, 34.08], [0.68, 4.58, 34.07], [1.46, 6.44, 33.7], [1.48, 9.25, 33.71], [2.38, 3.92, 33.54], [2.38, 1.2, 33.57], [3.27, 9.83, 33.1], [3.24, 5.78, 33.11], [3.87, 2.52, 33.11], [3.97, 7.88, 32.83], [4.73, 4.29, 32.56], [4.74, 0.78, 32.57]], "relaxed_positions_A": [[5.3, 2.65, 7.43], [0.01, 2.65, 9.11], [3.95, 1.3, 9.39], [1.35, 1.3, 9.39], [1.35, 4.01, 9.38], [3.94, 4.0, 9.38], [2.66, 0.0, 9.8], [5.3, 2.66, 11.43], [2.65, 10.6, 11.52], [0.0, 2.65, 13.19], [3.98, 1.33, 13.44], [1.33, 1.33, 13.44], [1.33, 3.98, 13.44], [3.98, 3.98, 13.44], [2.65, 0.0, 13.7], [0.0, 2.65, 15.36], [2.65, 0.0, 15.45], [0.0, 2.65, 17.11], [3.98, 1.33, 17.37], [1.33, 1.33, 17.37], [1.33, 3.98, 17.37], [3.98, 3.98, 17.37], [2.65, 0.0, 17.62], [0.0, 2.65, 19.28], [2.65, 0.0, 19.37], [0.0, 2.65, 21.03], [3.98, 1.33, 21.29], [1.33, 1.33, 21.29], [1.33, 3.98, 21.29], [3.98, 3.98, 21.29], [2.65, 0.0, 21.54], [0.0, 2.65, 23.2], [2.65, 0.0, 23.3], [0.0, 2.65, 24.95], [3.98, 1.33, 25.21], [1.33, 1.33, 25.21], [1.33, 3.98, 25.21], [3.98, 3.98, 25.21], [2.65, 10.6, 25.49], [0.0, 2.63, 27.18], [2.65, 0.03, 27.25], [5.3, 2.64, 28.91], [3.97, 1.36, 29.35], [1.29, 1.31, 29.34], [1.33, 3.93, 29.32], [4.01, 3.98, 29.29], [2.65, 10.58, 29.46], [2.68, 10.31, 31.18], [5.3, 7.95, 7.43], [0.01, 7.96, 9.11], [3.95, 6.6, 9.39], [1.35, 6.6, 9.39], [1.35, 9.31, 9.38], [3.94, 9.3, 9.38], [2.66, 5.3, 9.8], [5.3, 7.96, 11.43], [2.65, 5.3, 11.52], [0.0, 7.95, 13.19], [3.98, 6.63, 13.44], [1.33, 6.63, 13.44], [1.33, 9.28, 13.44], [3.98, 9.28, 13.44], [2.65, 5.3, 13.7], [0.0, 7.95, 15.36], [2.65, 5.3, 15.45], [0.0, 7.95, 17.11], [3.98, 6.63, 17.37], [1.33, 6.63, 17.37], [1.33, 9.28, 17.37], [3.98, 9.28, 17.37], [2.65, 5.3, 17.62], [0.0, 7.95, 19.28], [2.65, 5.3, 19.37], [0.0, 7.95, 21.03], [3.98, 6.63, 21.29], [1.33, 6.63, 21.29], [1.33, 9.28, 21.29], [3.98, 9.28, 21.29], [2.65, 5.3, 21.54], [0.0, 7.95, 23.2], [2.65, 5.3, 23.3], [0.0, 7.95, 24.95], [3.98, 6.63, 25.21], [1.33, 6.63, 25.21], [1.33, 9.28, 25.21], [3.98, 9.28, 25.21], [2.65, 5.3, 25.48], [0.01, 7.94, 27.07], [2.64, 5.28, 27.24], [5.3, 7.95, 28.78], [3.96, 6.67, 29.13], [1.26, 6.61, 29.19], [1.32, 9.23, 29.16], [4.03, 9.29, 29.14], [2.64, 5.32, 29.44], [2.7, 5.53, 31.17], [1.91, 6.01, 56.64], [1.91, 9.72, 56.64], [2.6, 2.56, 56.34], [2.72, 7.87, 56.12], [3.21, 0.59, 55.96], [3.2, 4.55, 55.97], [4.24, 6.53, 55.79], [4.24, 9.2, 55.79], [5.11, 3.98, 55.46], [5.11, 1.15, 55.45], [0.54, 9.89, 55.14], [0.54, 5.85, 55.14], [1.09, 2.57, 54.88], [1.58, 7.87, 54.62], [2.28, 4.43, 54.37], [2.28, 0.7, 54.37], [0.42, 6.01, 53.03], [0.42, 9.73, 53.03], [1.08, 2.57, 52.78], [1.44, 7.87, 52.59], [2.02, 0.53, 52.38], [2.01, 4.59, 52.38], [2.82, 6.47, 52.01], [2.82, 9.26, 52.01], [3.73, 3.97, 51.73], [3.73, 1.16, 51.73], [4.54, 9.88, 51.39], [4.53, 5.86, 51.4], [5.1, 2.57, 51.18], [0.15, 7.87, 51.05], [0.84, 4.41, 50.78], [0.84, 0.71, 50.79], [4.4, 6.02, 49.38], [4.39, 9.72, 49.38], [5.08, 2.57, 49.12], [0.13, 7.87, 48.98], [0.7, 0.56, 48.77], [0.7, 4.57, 48.77], [1.5, 6.46, 48.43], [1.51, 9.27, 48.43], [2.4, 3.97, 48.09], [2.4, 1.16, 48.08], [3.21, 9.88, 47.75], [3.2, 5.86, 47.75], [3.77, 2.57, 47.54], [4.13, 7.87, 47.4], [4.82, 4.41, 47.14], [4.81, 0.71, 47.14], [3.07, 6.02, 45.74], [3.06, 9.72, 45.74], [3.75, 2.57, 45.48], [4.11, 7.87, 45.34], [4.67, 0.56, 45.13], [4.67, 4.57, 45.13], [0.18, 6.46, 44.79], [0.18, 9.27, 44.79], [1.07, 3.97, 44.45], [1.07, 1.16, 44.44], [1.88, 9.88, 44.11], [1.88, 5.86, 44.11], [2.44, 2.57, 43.9], [2.8, 7.87, 43.76], [3.49, 4.41, 43.5], [3.48, 0.71, 43.5], [1.74, 6.02, 42.09], [1.74, 9.72, 42.09], [2.42, 2.57, 41.83], [2.78, 7.87, 41.7], [3.35, 0.56, 41.49], [3.34, 4.57, 41.49], [4.15, 6.46, 41.15], [4.15, 9.27, 41.15], [5.05, 3.97, 40.8], [5.05, 1.16, 40.8], [0.55, 9.88, 40.46], [0.55, 5.86, 40.47], [1.12, 2.57, 40.25], [1.47, 7.87, 40.12], [2.16, 4.41, 39.86], [2.16, 0.71, 39.86], [0.41, 6.02, 38.45], [0.41, 9.72, 38.45], [1.1, 2.57, 38.19], [1.45, 7.87, 38.06], [2.02, 0.56, 37.84], [2.02, 4.57, 37.84], [2.84, 6.47, 37.52], [2.84, 9.27, 37.52], [3.72, 3.97, 37.18], [3.72, 1.16, 37.18], [4.54, 9.88, 36.83], [4.53, 5.85, 36.83], [5.09, 2.56, 36.67], [0.16, 7.87, 36.46], [0.84, 4.43, 36.22], [0.84, 0.7, 36.22], [4.36, 6.01, 34.81], [4.36, 9.73, 34.82], [5.08, 2.57, 34.66], [0.13, 7.87, 34.36], [0.77, 0.53, 34.16], [0.74, 4.61, 34.16], [1.52, 6.47, 33.79], [1.52, 9.27, 33.79], [2.42, 3.95, 33.59], [2.41, 1.23, 33.58], [3.32, 9.8, 33.17], [3.3, 5.85, 33.18], [3.93, 2.56, 33.16], [4.02, 7.88, 32.88], [4.78, 4.34, 32.62], [4.76, 0.78, 32.64]], "largest_force_eV_per_A": 0.036}, "notes_on_the_results": {"warnings": ["The slab of WO₃ carries a field, by which its levels are put 0.16 eV lower at the interface than in its middle. The values are less sure for that.", "In r²SCAN's narrower gaps the two crystals' bands overlap, so charge that passes between them may make the offsets too small."]}, "run_times": ["structure search with the learned potential PET-MAD and D3 (208 atoms): 459 s on 16 vCPUs (AMD EPYC).", "r²SCAN+rVV10 potentials and edges of a bulk crystal in our DFT code, 2 runs (8 to 16 atoms): 6 to 8 s each on 16 vCPUs (AMD EPYC, Intel Xeon).", "HSE06 band edges of a bulk crystal in our DFT code, 2 runs (8 to 16 atoms): 5 to 13 s each on 16 vCPUs (AMD EPYC).", "r²SCAN+rVV10 relaxation of a slab in our DFT code, 3 runs (96 to 208 atoms): 144 to 1,484 s each on 16 vCPUs (AMD EPYC, Intel Xeon).", "r²SCAN+rVV10 single point of a slab in our DFT code, 3 runs (96 to 208 atoms): 47 to 246 s each on 16 vCPUs (AMD EPYC)."]}